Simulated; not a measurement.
{"property": "segregation of a dopant, solute or vacancy to a planar fault", "host": "Pt", "host_structure": "fcc", "fault": "top of the slip by 1/6[1 1 -2] on (1 1 1)", "guest": "Nb on a site of Pt", "series": ["Guests on sites of Pt at the top of the slip by 1/6[1 1 -2] on (1 1 1) in fcc Pt"], "definition": "A segregation energy is that of the cell with the guest at a site, less that with it at the reference, 10.3 Å from the fault's middle. A negative one means that the fault binds the guest. The crystal has slipped by 0.88 of the vector, where its energy is highest, so a negative one lowers the barrier to slip.", "method": "r²SCAN, with plane waves and PAW, in a fixed periodic cell of 120 sites, in which the faults lie 23 Å apart and the guest 9.7 Å from its images. The learned potential PET-MAD, which knows no charge, relaxed 15 starts, with the guest or its neighbours pushed off each site. r²SCAN relaxed every atom, from each ideal site, keeping each start's symmetry, with each atomic plane's centre held sideways. The plane waves faded out smoothly about a cutoff of 570 eV, with Gaussian smearing of 0.2 eV, and energies are taken to zero width. It was relaxed on 4×4×1 k-points, and its energy is on 7×7×2. The DFT code's search for lower electronic states ran on each final structure, on the coarser mesh, and included magnetic ones. PBEsol and RPBE repeated the main sites as single points on r²SCAN's structures, at 330 and 330 eV. The structures were scaled by 0.994 for PBEsol and 1.013 for RPBE, which brings the pure host to that functional's own volume. There is no spin–orbit coupling, and no vibration or temperature. Neighbours are listed out to 3.40 Å, or to 1.22 times the nearest one's distance if that is more.", "known_errors": "These segregation energies haven't been checked against measurements. Wider or longer cells, or denser k-meshes, moved the energies of ten substitutional solutes in nonmagnetic elemental metals by 0.005 eV (5%) on average, and at most by 0.02. Larger cells weren't tried in compounds. A search with three times the starts and no symmetry changed one of 13 cases drawn at random, none of them an interstitial, by over 0.01 eV. That was Ni in TiN, by 0.06, which can leave its site in several directions. A metal's expansion is an estimate, corrected by the finer mesh's stress and a guessed stiffness, and can differ by 0.05 Å from its relaxed structure's.", "segregation_energy_on_the_site_nearest_the_fault's_middle_eV": {"r2SCAN": -0.062, "PBEsol": -0.073, "RPBE": -0.055}, "agreement": "The methods agree on the sign. They span 0.018, or 28% of their mean size.", "lowest_site_near_the_fault": {"height_ang": -3.47, "segregation_energy_eV": {"r2SCAN": -0.087, "PBEsol": -0.092, "RPBE": -0.079}}, "sites": [{"height_ang": -1.17, "segregation_energy_eV": {"r2SCAN": -0.062, "PBEsol": -0.073, "RPBE": -0.055}, "r2SCAN": {"without_the_guest": {"neighbours_ang": "8 Pt at 2.787, 3 Pt at 2.806, 1 Pt at 2.950", "bader_charge_e": -0.01}, "neighbours_ang": "2 Pt at 2.735, 2 Pt at 2.742, 3 Pt at 2.764, 3 Pt at 2.779, 1 Pt at 2.784, 1 Pt at 2.861", "move_off_the_site_ang": 0.05, "bader_charge_e": 1.78, "segregation_on_the_coarser_mesh_eV": -0.049}}, {"height_ang": -3.47, "segregation_energy_eV": {"r2SCAN": -0.087, "PBEsol": -0.092, "RPBE": -0.079}, "r2SCAN": {"without_the_guest": {"neighbours_ang": "3 Pt at 2.782, 6 Pt at 2.787, 3 Pt at 2.806", "bader_charge_e": 0.01}, "neighbours_ang": "3 Pt at 2.748, 2 Pt at 2.752, 4 Pt at 2.758, 3 Pt at 2.776", "move_off_the_site_ang": 0.06, "bader_charge_e": 1.78, "segregation_on_the_coarser_mesh_eV": -0.086}}, {"height_ang": -5.74, "segregation_energy_eV": {"r2SCAN": -0.049}, "r2SCAN": {"without_the_guest": {"neighbours_ang": "6 Pt at 2.784, 6 Pt at 2.787", "bader_charge_e": 0.0}, "neighbours_ang": "3 Pt at 2.740, 9 Pt at 2.755", "move_off_the_site_ang": 0.01, "bader_charge_e": 1.78, "segregation_on_the_coarser_mesh_eV": -0.058}}, {"height_ang": -8.01, "segregation_energy_eV": {"r2SCAN": -0.014}, "r2SCAN": {"without_the_guest": {"neighbours_ang": "12 Pt at 2.786", "bader_charge_e": 0.0}, "neighbours_ang": "6 Pt at 2.748, 6 Pt at 2.756", "move_off_the_site_ang": 0.01, "bader_charge_e": 1.78, "segregation_on_the_coarser_mesh_eV": -0.023}}, {"height_ang": -10.29, "role": "the reference", "stands_at_eV": 0.0, "r2SCAN": {"without_the_guest": {"neighbours_ang": "12 Pt at 2.787", "bader_charge_e": 0.0}, "neighbours_ang": "5 Pt at 2.749, 5 Pt at 2.753, 2 Pt at 2.758", "move_off_the_site_ang": 0.0, "bader_charge_e": 1.78}}], "change_in_the_fault's_energy_for_each_percent_of_those_sites_mJ_per_m2": {"about": "It's an estimate for dilute guests spread at random, with no segregation. One part sums the energies on the 6 atomic planes of Pt nearest the fault, and is uncertain by about 2.0, from the reference alone. The other is from the fault's own stress, as each per cent changes the lattice by +0.033%, taken as alike along all axes.", "r2SCAN": -8.0, "its_parts": {"from_the_sites": -9.5, "from_the_lattice": 1.4}}, "relaxation_volume_at_the_reference_from_the_cell's_pressure_r2SCAN_ang3": 1.5, "clean_fault_r2SCAN": {"energy_mJ_per_m2": 338, "expansion_along_the_normal_ang": 0.09, "volume_for_each_site_ang3": 15.37}, "perfect_crystal_r2SCAN": {"space_group": "Fm-3m (225)", "unstrained_cell_to_which_the_indices_refer": {"a_ang": 3.942, "b_ang": 3.942, "c_ang": 3.942, "alpha": 90.0, "beta": 90.0, "gamma": 90.0}, "bulk_modulus_at_fixed_shape_and_sites_GPa": 271}, "structures_r2SCAN": {"about": "The atoms are those nearest the guest, in Å from it, with z along the fault's normal.", "cell_ang": [[8.361, -4.827, 0.0], [0.0, 9.655, 0.0], [-0.167, 1.513, 22.847]], "at_a_height_of_-1.17_ang": ["Nb 0.000 0.000 0.000", "Pt -0.130 1.539 2.257", "Pt 1.269 -0.886 2.255", "Pt -1.346 -2.389 -0.049", "Pt -2.742 0.024 -0.047", "Pt -1.358 2.406 -0.035", "Pt -1.348 -0.781 -2.283", "Pt 1.408 -2.380 -0.040", "Pt 0.027 1.597 -2.272", "Pt 1.411 2.395 -0.023", "Pt 1.398 -0.778 -2.273", "Pt 2.784 0.022 -0.026", "Pt -1.525 -0.883 2.254", "Pt 2.660 1.535 2.309", "Pt -2.786 1.639 -2.343", "Pt 0.027 -3.236 -2.345", "Pt 2.836 1.637 -2.336", "Pt -2.942 1.521 2.296", "Pt -0.152 -3.310 2.294", "Pt -0.138 -0.082 4.577", "Pt 1.248 3.948 2.298", "Pt 4.043 -0.895 2.297", "Pt -4.144 -2.395 -0.054", "Pt -1.551 3.935 2.291", "Pt 2.634 -3.313 2.289", "Pt -4.159 2.438 -0.048", "Pt 0.034 -4.823 -0.048", "Pt -4.140 -0.776 -2.349", "Pt -2.742 -3.200 -2.350", "Pt -1.368 0.818 -4.576"], "at_the_reference": ["Nb 0.000 0.000 0.000", "Pt -0.001 1.586 -2.242", "Pt 1.375 0.791 2.245", "Pt -1.376 0.790 2.245", "Pt 1.376 -0.798 -2.243", "Pt -1.377 -0.798 -2.243", "Pt -0.001 -1.593 2.244", "Pt 1.377 2.384 0.003", "Pt -1.378 2.384 0.004", "Pt 2.754 -0.004 0.001", "Pt -2.755 -0.004 0.002", "Pt 1.377 -2.390 0.001", "Pt -1.378 -2.390 0.001", "Pt 2.810 1.621 -2.280", "Pt -2.811 1.621 -2.280", "Pt 0.000 3.245 2.284", "Pt 2.811 -1.626 2.284", "Pt -2.813 -1.627 2.284", "Pt -0.001 -3.250 -2.281", "Pt -1.396 0.803 -4.531", "Pt -0.001 1.609 4.532", "Pt 1.395 0.803 -4.531", "Pt -1.399 4.002 -2.271", "Pt 1.394 -0.809 4.531", "Pt -1.396 -0.809 4.531", "Pt 2.767 3.211 2.275", "Pt 4.166 -0.793 -2.271", "Pt 0.000 -1.614 -4.532", "Pt -4.166 0.789 2.275", "Pt -2.768 3.211 2.275"]}, "run_times": ["r²SCAN relaxation of the perfect crystal, in the DFT code (1 atoms): 16 s on 8 vCPUs (AMD EPYC).", "r²SCAN single points of the perfect crystal, in the DFT code (10 atoms): 279 s on 8 vCPUs (AMD EPYC).", "r²SCAN relaxations and single points along a slip, in the DFT code, 2 runs (10 atoms): 552 to 7,448 s each on 16 vCPUs (Intel Xeon, Intel Xeon 6975P-C).", "a search of a guest's sites and forms on the learned potential PET-MAD (120 atoms): 51 s on 16 vCPUs (AMD EPYC).", "r²SCAN runs of the wide cell without a guest, in the DFT code, 2 runs (120 atoms): 196 to 2,115 s each on 16 vCPUs (AMD EPYC, Intel Xeon 6975P-C).", "r²SCAN relaxation and single point of a guest at one site, in the DFT code, 4 runs (120 atoms): 3,038 to 5,782 s each on 32 vCPUs (Intel Xeon).", "r²SCAN relaxation and single point of a guest at one site, in the DFT code (120 atoms): 91 s on one H100.", "PBEsol search for the perfect crystal's volume, in the DFT code (1 atoms): 5 s on 8 vCPUs (AMD EPYC).", "PBEsol single points on r²SCAN's structures, in the DFT code, 3 runs (120 atoms): 762 to 1,155 s each on 16 vCPUs (Intel Xeon, Intel Xeon 6975P-C).", "RPBE search for the perfect crystal's volume, in the DFT code (1 atoms): 5 s on 8 vCPUs (AMD EPYC).", "RPBE single points on r²SCAN's structures, in the DFT code, 3 runs (120 atoms): 1,269 to 2,678 s each on 16 vCPUs (Intel Xeon)."]}